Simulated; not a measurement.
{"material": "I-42d ZnSnAs₂(101) on I4₁/amd ScVO₄(100)", "family": "junctions of semiconductors and insulators", "design": {"substrate": "ScVO4", "film": "ZnSnAs2", "fit": 1}, "method": "One abrupt interface between two stoichiometric slabs in vacuum, at 0 K, with the film strained to the substrate. Indices are on the axes of each space group's standard setting. Each crystal was relaxed beforehand in r²SCAN+rVV10 in VASP. The learned potential PET-MAD ranked its faces and endings, and with D3 chose the arrangement, and but for magnetic metals and some other magnets set the film's thinning and inner displacements and each slab's far face, which DFT holds as they are. r²SCAN+rVV10 in our DFT code (PAW, 480 eV, dipole correction) relaxed up to 6 Å on each side of the interface, and the same atoms of each slab alone, for up to three pairs of endings. The values are those of the pair with the highest work of separation less the cost of its two cuts, which is the potential's less what the bare slabs gain in DFT. Band edges are those of the unstrained bulk crystals in HSE06, plus any spin–orbit shift from r²SCAN in VASP, lined up by the atoms' potentials in each slab's middle, and followed to the interface along any field there.", "check_against_measurements": {"summary": "The valence offsets were compared with published measurements on 103 pairs, whatever face was measured, and the conduction offsets on 40, many of them derived from measured gaps. They were 0.91 and 0.93 eV off (root mean square). Half of the valence offsets were within 0.38 eV, but 19 missed by over 1 eV, and the worst by 3.9 eV. Sorted afterwards, those with a face that is said to be made neutral by a partly filled plane, or with a warning of a field, did no better than predicting no change, and those with a gap of over 6 eV were about 1.2 eV off. The work and the dipole are unchecked. About a fifth of the library was added after this comparison: most of its magnets, ordered alloys and semimetals, every crystal of over 24 atoms, and those with Pr, Nd or a noble gas.", "properties": {"valence offset": {"bar": "missed, with a mean error in a change of 0.92 eV, against a bar of 0.35 and 1.76 for predicting no change", "least_change_taken_as_resolved": "0.95 eV"}, "conduction offset": {"bar": "missed, with a mean error in a change of 0.70 eV, against a bar of 0.35 and 1.42 for predicting no change", "least_change_taken_as_resolved": "0.95 eV"}}}, "known_limit": "Our DFT code often warns that a k-mesh, which is shifted off Γ, lacks the crystal's symmetry. For 107 bulk crystals with that warning, the HSE06 gaps were within 0.1 eV of VASP's. Its effect on the slabs is untested.", "warnings": ["Nothing tests how far the two crystals would react in time, or whether this interface could be grown. Other faces, endings or oxygen contents can give very different values."], "caution": "Some of these results are doubtful; see the notes after them.", "substrate": {"formula": "ScVO4", "space_group": "I4_1/amd", "lattice_lengths_A": [6.775, 6.775, 6.118], "face": "(100)", "cells_in_the_ending": 1, "outer_planes_before_relaxing": "O₂, Sc₂V₂O₄ at 1.3 Å, O₂ at 2.6 Å", "on_the_relaxed_bare_face": "each element's outermost atom lies at a depth of 0.0 Å for O, 1.2 Å for V and 1.3 Å for Sc", "hse06_gap_eV": 4.14, "r2scan_rvv10_gap_without_spin_orbit_coupling_eV": 2.99, "spin_orbit_coupling_included": false, "bare_ionisation_energy_eV": 8.79, "bare_electron_affinity_eV": 4.65}, "film": {"formula": "ZnSnAs2", "space_group": "I-42d", "lattice_lengths_A": [5.851, 5.851, 11.709], "face": "(101)", "cells_in_the_ending": 2, "outer_planes_before_relaxing": "Zn, As at 0.7 Å, Zn at 1.3 Å, As₂ at 1.8 Å", "on_the_relaxed_bare_face": "each element's outermost atom lies at a depth of 0.0 Å for As, 0.6 Å for Zn and 2.1 Å for Sn", "note": "The lattice lengths are the unstrained crystal's, and the bare levels the strained film's.", "hse06_gap_eV": 0.64, "r2scan_rvv10_gap_without_spin_orbit_coupling_eV": 0.35, "spin_orbit_coupling_included": true, "bare_ionisation_energy_eV": 5.13, "bare_electron_affinity_eV": 4.49}, "fit": "2 cells of ZnSnAs₂(101) on 2 of ScVO₄(100), with [010] along [001], in 82.9 Å² and 224 atoms; the film is strained by +4.6% and +3.5% in the plane and −2.7% along its normal", "values": {"valence_offset_eV": 3.68, "conduction_offset_eV": 0.18, "work_of_separation_J_per_m2": 0.44, "shortest_distance_across_A": 2.09, "interface_dipole_eV": 0.02, "alignment": "staggered (type II), with the lower conduction edge in ScVO₄ and the higher valence edge in ZnSnAs₂"}, "standard_errors": {"valence_offset_eV": 0.2, "conduction_offset_eV": 0.2, "interface_dipole_eV": 0.2}, "definitions": {"valence_offset_eV": "The film's valence edge less the substrate's.", "conduction_offset_eV": "The film's conduction edge less the substrate's.", "work_of_separation_J_per_m2": "The energy to part the interface into two relaxed slabs, with the film still strained.", "shortest_distance_across_A": "The shortest distance between an atom of the substrate and one of the film.", "interface_dipole_eV": "How far joining raises the film's levels against the substrate's, from where a common vacuum level puts them.", "standard_errors": "Rough allowances for tied endings, a field in a slab, charge in r²SCAN's bands or a semimetal's gap on the k-mesh. They aren't statistical, and leave out the method's own error."}, "search": ["the learned potential PET-MAD, with D3's dispersion, relaxed 32 placings, and has a work of separation of 0.44 J/m² for this one", "ScVO₄ ends, before relaxing and in one cell of its face, in O₂, Sc₂V₂O₄ at 1.3 Å, O₂ at 2.6 Å", "ZnSnAs₂(101) is made neutral by a partly filled outer plane, and ends, before relaxing and in 2 cells of its face, in Zn, As at 0.7 Å, Zn at 1.3 Å, As₂ at 1.8 Å"], "other_endings": [], "bonding": "shortest distance across 2.09 Å (Zn–O, the film's atom first); contacts within 1.17 times their covalent radii and 0.7 Å of both atoms' shortest: Zn–O 2.4 per nm² at 2.09–2.12 Å, As–Sc 1.2 per nm² at 2.90 Å", "structure": {"cell_A": [[6.118, 0.0, 0.0], [0.0, 13.55, 0.0], [0.0, 0.0, 60.48]], "symbols": "O O Sc Sc V V O O O O O O O O Sc Sc V V O O O O O O O O Sc Sc V V O O O O O O O O Sc Sc V V O O O O O O O O Sc Sc V V O O O O O O O O Sc Sc V V O O O O O O O O Sc Sc V V O O O O O O O O Sc Sc V V O O O O O O O O Sc Sc V V O O O O O O O O Sc Sc V V O O O O O O O O Sc Sc V V O O O O O O O O Sc Sc V V O O O O O O Zn As Zn As As Sn Sn As As Sn Sn As As Zn Zn As As Zn Zn As As Sn Sn As As Sn Sn As As Zn Zn As As Zn Zn As As Sn Sn As As Sn Sn As As Zn Zn As As Zn Zn As As Sn Sn As As Sn Sn As As Zn Zn As As Zn Zn As As Sn Sn As As Sn Sn As As Zn As Zn", "substrate_atoms": 144, "positions_from_the_learned_potential_A": [[4.9, 3.38, 7.16], [5.81, 13.55, 7.16], [1.47, 13.55, 8.48], [3.13, 3.38, 8.48], [6.1, 3.39, 8.31], [4.61, 13.55, 8.31], [1.12, 2.09, 8.26], [3.47, 1.29, 8.26], [1.12, 4.68, 8.26], [3.47, 5.48, 8.26], [5.66, 13.54, 9.69], [5.05, 3.39, 9.69], [1.95, 13.55, 10.48], [2.64, 3.39, 10.48], [4.61, 3.39, 11.75], [6.1, 13.55, 11.75], [3.06, 13.55, 11.78], [1.53, 3.39, 11.78], [4.15, 5.47, 11.78], [0.44, 4.69, 11.78], [4.15, 1.31, 11.78], [0.44, 2.08, 11.78], [2.62, 3.39, 13.08], [1.97, 0.0, 13.08], [5.02, 3.39, 13.85], [5.68, 0.0, 13.85], [1.53, 0.0, 15.16], [3.06, 3.39, 15.16], [0.0, 3.39, 15.16], [4.59, 0.0, 15.16], [1.09, 2.08, 15.16], [3.5, 1.31, 15.16], [1.09, 4.7, 15.16], [3.5, 5.47, 15.16], [5.68, 0.0, 16.46], [5.02, 3.39, 16.46], [1.97, 0.0, 17.23], [2.62, 3.39, 17.23], [4.59, 3.39, 18.54], [0.0, 0.0, 18.54], [3.06, 0.0, 18.54], [1.53, 3.39, 18.54], [4.15, 5.47, 18.54], [0.44, 4.7, 18.54], [4.15, 1.31, 18.54], [0.44, 2.08, 18.54], [2.62, 3.39, 19.85], [1.97, 0.0, 19.85], [5.02, 3.39, 20.62], [5.68, 0.0, 20.62], [1.57, 0.0, 21.92], [3.04, 3.39, 21.91], [0.0, 3.38, 21.91], [4.6, 13.55, 21.93], [1.09, 2.07, 21.91], [3.51, 1.3, 21.94], [1.08, 4.68, 21.91], [3.49, 5.47, 21.91], [5.71, 13.53, 23.24], [5.01, 3.37, 23.22], [1.99, 13.55, 24.05], [2.57, 3.37, 24.0], [4.57, 3.36, 25.2], [0.09, 0.02, 25.23], [3.06, 13.54, 25.41], [1.59, 3.39, 25.41], [4.17, 5.49, 25.26], [0.42, 4.67, 25.48], [4.22, 1.28, 25.44], [0.46, 2.09, 25.48], [2.84, 3.42, 26.53], [1.9, 13.55, 26.6], [4.9, 10.16, 7.16], [5.81, 6.77, 7.16], [1.47, 6.77, 8.48], [3.13, 10.16, 8.48], [6.1, 10.16, 8.31], [4.61, 6.77, 8.31], [1.12, 8.87, 8.26], [3.47, 8.07, 8.26], [1.12, 11.45, 8.26], [3.47, 12.25, 8.26], [5.66, 6.77, 9.69], [5.05, 10.16, 9.69], [1.95, 6.77, 10.48], [2.64, 10.16, 10.48], [4.61, 10.16, 11.75], [6.1, 6.77, 11.75], [3.06, 6.77, 11.78], [1.53, 10.16, 11.78], [4.15, 12.24, 11.78], [0.44, 11.46, 11.78], [4.15, 8.08, 11.78], [0.44, 8.86, 11.78], [2.62, 10.16, 13.08], [1.97, 6.77, 13.08], [5.02, 10.16, 13.85], [5.68, 6.77, 13.85], [1.53, 6.77, 15.16], [3.06, 10.16, 15.16], [0.0, 10.16, 15.16], [4.59, 6.77, 15.16], [1.09, 8.85, 15.16], [3.5, 8.08, 15.16], [1.09, 11.47, 15.16], [3.5, 12.24, 15.16], [5.68, 6.77, 16.46], [5.02, 10.16, 16.46], [1.97, 6.77, 17.23], [2.62, 10.16, 17.23], [4.59, 10.16, 18.54], [0.0, 6.77, 18.54], [3.06, 6.77, 18.54], [1.53, 10.16, 18.54], [4.15, 12.24, 18.54], [0.44, 11.47, 18.54], [4.15, 8.08, 18.54], [0.44, 8.85, 18.54], [2.62, 10.16, 19.85], [1.97, 6.77, 19.85], [5.02, 10.16, 20.62], [5.68, 6.77, 20.62], [1.5, 6.77, 21.87], [3.03, 10.17, 21.92], [6.11, 10.18, 21.92], [4.57, 6.78, 21.91], [1.07, 8.87, 21.95], [3.48, 8.09, 21.93], [1.09, 11.47, 21.91], [3.5, 12.25, 21.93], [5.67, 6.77, 23.22], [4.98, 10.22, 23.22], [1.91, 6.72, 23.95], [2.56, 10.23, 24.07], [4.58, 10.18, 25.19], [0.01, 6.74, 25.26], [3.05, 6.79, 25.21], [1.55, 10.14, 25.44], [4.17, 12.22, 25.45], [0.43, 11.45, 25.51], [4.09, 8.13, 25.11], [0.4, 8.88, 25.35], [2.74, 10.02, 26.68], [1.92, 6.8, 26.51], [0.2, 1.56, 52.79], [1.88, 0.06, 53.32], [0.61, 11.95, 52.05], [4.67, 3.09, 52.09], [1.78, 9.78, 52.11], [3.21, 1.0, 51.28], [0.48, 7.92, 50.83], [1.81, 5.71, 50.85], [4.85, 12.53, 50.6], [0.14, 3.76, 50.05], [3.25, 10.51, 50.04], [1.66, 1.68, 49.22], [4.64, 8.39, 49.21], [0.18, 13.27, 48.73], [3.12, 6.38, 48.8], [4.59, 4.46, 48.12], [1.56, 11.24, 48.13], [3.21, 2.48, 47.5], [0.16, 9.25, 47.5], [4.71, 0.51, 46.98], [1.65, 7.28, 46.98], [3.22, 11.96, 46.22], [0.17, 5.19, 46.22], [1.78, 3.15, 45.58], [4.84, 9.93, 45.58], [0.17, 1.11, 44.95], [3.22, 7.89, 44.95], [1.65, 12.57, 44.19], [4.71, 5.79, 44.19], [0.15, 10.59, 43.67], [3.21, 3.82, 43.67], [4.6, 1.79, 43.04], [1.54, 8.57, 43.04], [3.21, 13.32, 42.41], [0.16, 6.54, 42.41], [4.71, 11.35, 41.89], [1.65, 4.58, 41.89], [3.22, 9.26, 41.13], [0.17, 2.48, 41.13], [1.78, 0.44, 40.49], [4.84, 7.22, 40.49], [0.17, 11.96, 39.86], [3.22, 5.18, 39.86], [1.65, 9.86, 39.1], [4.71, 3.08, 39.1], [0.15, 7.89, 38.58], [3.21, 1.11, 38.58], [4.6, 12.64, 37.95], [1.54, 5.86, 37.95], [3.21, 10.61, 37.32], [0.16, 3.84, 37.32], [4.71, 8.64, 36.8], [1.65, 1.87, 36.8], [3.22, 6.55, 36.04], [0.17, 13.32, 36.04], [1.78, 11.29, 35.4], [4.84, 4.51, 35.4], [0.17, 9.25, 34.77], [3.22, 2.48, 34.77], [1.65, 7.15, 34.0], [4.71, 0.38, 34.0], [0.15, 5.18, 33.49], [3.21, 11.95, 33.49], [4.63, 9.98, 32.85], [1.52, 3.18, 32.89], [3.22, 7.98, 32.24], [0.08, 1.24, 32.16], [4.67, 5.99, 31.85], [1.61, 12.8, 31.73], [3.21, 3.9, 30.99], [0.2, 10.67, 30.89], [1.86, 8.71, 30.31], [4.88, 1.98, 30.14], [0.18, 6.66, 29.88], [3.56, 13.3, 30.08], [1.5, 4.53, 29.11], [4.86, 11.44, 28.83], [3.47, 9.37, 28.48], [4.92, 7.43, 27.88], [2.99, 6.07, 28.11]], "relaxed_positions_A": [[4.9, 3.38, 7.16], [5.81, 13.55, 7.16], [1.47, 13.55, 8.48], [3.13, 3.38, 8.48], [6.1, 3.39, 8.31], [4.61, 13.55, 8.31], [1.12, 2.09, 8.26], [3.47, 1.29, 8.26], [1.12, 4.68, 8.26], [3.47, 5.48, 8.26], [5.66, 13.54, 9.69], [5.05, 3.39, 9.69], [1.95, 13.55, 10.48], [2.64, 3.39, 10.48], [4.61, 3.39, 11.75], [6.1, 13.55, 11.75], [3.06, 13.55, 11.78], [1.53, 3.39, 11.78], [4.15, 5.47, 11.78], [0.44, 4.69, 11.78], [4.15, 1.31, 11.78], [0.44, 2.08, 11.78], [2.62, 3.39, 13.08], [1.97, 0.0, 13.08], [5.02, 3.39, 13.85], [5.68, 0.0, 13.85], [1.53, 0.0, 15.16], [3.06, 3.39, 15.16], [0.0, 3.39, 15.16], [4.59, 0.0, 15.16], [1.09, 2.08, 15.16], [3.5, 1.31, 15.16], [1.09, 4.7, 15.16], [3.5, 5.47, 15.16], [5.68, 0.0, 16.46], [5.02, 3.39, 16.46], [1.97, 0.0, 17.23], [2.62, 3.39, 17.23], [4.59, 3.39, 18.54], [0.0, 0.0, 18.54], [3.06, 0.0, 18.54], [1.53, 3.39, 18.54], [4.15, 5.47, 18.54], [0.44, 4.7, 18.54], [4.15, 1.31, 18.54], [0.44, 2.08, 18.54], [2.62, 3.39, 19.85], [1.97, 0.0, 19.85], [5.02, 3.39, 20.62], [5.68, 0.0, 20.62], [1.56, -0.0, 21.95], [3.04, 3.39, 21.93], [-0.0, 3.37, 21.92], [4.6, 13.55, 21.93], [1.08, 2.06, 21.91], [3.51, 1.3, 21.93], [1.08, 4.68, 21.9], [3.49, 5.46, 21.91], [5.71, 13.53, 23.24], [5.01, 3.36, 23.23], [2.0, 13.55, 24.03], [2.55, 3.37, 23.98], [4.6, 3.37, 25.23], [0.08, -0.0, 25.25], [3.06, 13.54, 25.4], [1.59, 3.38, 25.41], [4.16, 5.47, 25.23], [0.41, 4.65, 25.48], [4.24, 1.26, 25.43], [0.46, 2.07, 25.46], [2.86, 3.4, 26.51], [1.9, 13.53, 26.59], [4.9, 10.16, 7.16], [5.81, 6.77, 7.16], [1.47, 6.77, 8.48], [3.13, 10.16, 8.48], [6.1, 10.16, 8.31], [4.61, 6.77, 8.31], [1.12, 8.87, 8.26], [3.47, 8.07, 8.26], [1.12, 11.45, 8.26], [3.47, 12.25, 8.26], [5.66, 6.77, 9.69], [5.05, 10.16, 9.69], [1.95, 6.77, 10.48], [2.64, 10.16, 10.48], [4.61, 10.16, 11.75], [6.1, 6.77, 11.75], [3.06, 6.77, 11.78], [1.53, 10.16, 11.78], [4.15, 12.24, 11.78], [0.44, 11.46, 11.78], [4.15, 8.08, 11.78], [0.44, 8.86, 11.78], [2.62, 10.16, 13.08], [1.97, 6.77, 13.08], [5.02, 10.16, 13.85], [5.68, 6.77, 13.85], [1.53, 6.77, 15.16], [3.06, 10.16, 15.16], [0.0, 10.16, 15.16], [4.59, 6.77, 15.16], [1.09, 8.85, 15.16], [3.5, 8.08, 15.16], [1.09, 11.47, 15.16], [3.5, 12.24, 15.16], [5.68, 6.77, 16.46], [5.02, 10.16, 16.46], [1.97, 6.77, 17.23], [2.62, 10.16, 17.23], [4.59, 10.16, 18.54], [0.0, 6.77, 18.54], [3.06, 6.77, 18.54], [1.53, 10.16, 18.54], [4.15, 12.24, 18.54], [0.44, 11.47, 18.54], [4.15, 8.08, 18.54], [0.44, 8.85, 18.54], [2.62, 10.16, 19.85], [1.97, 6.77, 19.85], [5.02, 10.16, 20.62], [5.68, 6.77, 20.62], [1.48, 6.77, 21.9], [3.03, 10.16, 21.95], [6.11, 10.18, 21.93], [4.57, 6.78, 21.92], [1.07, 8.87, 21.94], [3.49, 8.1, 21.92], [1.09, 11.47, 21.91], [3.5, 12.25, 21.92], [5.66, 6.76, 23.21], [4.98, 10.22, 23.22], [1.92, 6.71, 23.93], [2.56, 10.23, 24.04], [4.59, 10.16, 25.23], [0.0, 6.75, 25.3], [3.05, 6.78, 25.2], [1.56, 10.14, 25.42], [4.17, 12.21, 25.42], [0.43, 11.44, 25.49], [4.08, 8.12, 25.06], [0.4, 8.87, 25.34], [2.76, 10.02, 26.64], [1.92, 6.8, 26.49], [0.21, 1.58, 52.77], [1.89, 0.08, 53.31], [0.62, 11.97, 52.04], [4.68, 3.11, 52.07], [1.79, 9.8, 52.1], [3.22, 1.02, 51.26], [0.49, 7.94, 50.82], [1.82, 5.72, 50.84], [4.86, 12.55, 50.59], [0.15, 3.78, 50.04], [3.26, 10.53, 50.03], [1.67, 1.7, 49.21], [4.65, 8.4, 49.19], [0.18, 13.29, 48.71], [3.13, 6.4, 48.79], [4.6, 4.48, 48.11], [1.57, 11.26, 48.11], [3.22, 2.49, 47.49], [0.16, 9.27, 47.49], [4.72, 0.53, 46.97], [1.66, 7.3, 46.97], [3.23, 11.98, 46.21], [0.17, 5.21, 46.21], [1.79, 3.17, 45.57], [4.85, 9.94, 45.57], [0.17, 1.13, 44.94], [3.23, 7.91, 44.94], [1.66, 12.58, 44.17], [4.72, 5.81, 44.17], [0.16, 10.61, 43.66], [3.22, 3.84, 43.66], [4.61, 1.81, 43.02], [1.55, 8.59, 43.02], [3.22, 13.34, 42.4], [0.16, 6.56, 42.4], [4.72, 11.37, 41.88], [1.66, 4.6, 41.88], [3.23, 9.27, 41.12], [0.17, 2.5, 41.12], [1.79, 0.46, 40.48], [4.85, 7.24, 40.48], [0.17, 11.98, 39.85], [3.23, 5.2, 39.85], [1.66, 9.88, 39.08], [4.72, 3.1, 39.08], [0.16, 7.9, 38.57], [3.22, 1.13, 38.57], [4.61, 12.66, 37.93], [1.55, 5.88, 37.93], [3.22, 10.63, 37.3], [0.16, 3.86, 37.3], [4.72, 8.66, 36.79], [1.66, 1.89, 36.79], [3.23, 6.57, 36.02], [0.17, 13.34, 36.02], [1.79, 11.3, 35.39], [4.85, 4.53, 35.39], [0.17, 9.27, 34.76], [3.23, 2.49, 34.76], [1.66, 7.17, 33.99], [4.72, 0.39, 33.99], [0.16, 5.2, 33.47], [3.22, 11.97, 33.47], [4.65, 10.0, 32.83], [1.54, 3.19, 32.87], [3.22, 8.02, 32.24], [0.07, 1.27, 32.14], [4.67, 6.02, 31.83], [1.59, 12.81, 31.72], [3.21, 3.92, 30.97], [0.2, 10.68, 30.89], [1.86, 8.72, 30.29], [4.87, 1.99, 30.08], [0.2, 6.66, 29.89], [3.54, 13.32, 30.09], [1.5, 4.53, 29.08], [4.87, 11.47, 28.82], [3.5, 9.4, 28.52], [4.93, 7.43, 27.86], [3.0, 6.07, 28.12]], "largest_force_eV_per_A": 0.018}, "notes_on_the_results": {"warnings": ["ZnSnAs₂'s bare levels, and so the dipole, are those of its partly filled plane, and may be far from a real surface's. So may the line-up, where the crystals hardly bond.", "In r²SCAN's narrower gaps the two crystals' bands overlap, so charge that passes between them may make the offsets too small.", "The joined cell has rearranged, moving an atom of Zn in ZnSnAs₂ by 1.3 Å, and another search could end elsewhere.", "Alone, the slab of ZnSnAs₂ has rearranged, moving an atom of Zn by 1.4 Å, much as in the joined cell. Its bare levels are that slab's, and the work is measured against it."]}, "run_times": ["structure search with the learned potential PET-MAD and D3 (224 atoms): 893 s on 16 vCPUs (AMD EPYC).", "r²SCAN+rVV10 potentials and edges of a bulk crystal in our DFT code, 2 runs (8 to 12 atoms): 6 to 7 s each on 16 vCPUs (AMD EPYC).", "HSE06 band edges of a bulk crystal in our DFT code, 2 runs (8 to 12 atoms): 9 to 10 s each on 16 vCPUs (AMD EPYC).", "r²SCAN+rVV10 relaxation of a slab in our DFT code, 3 runs (80 to 224 atoms): 132 to 1,785 s each on 16 vCPUs (Intel Xeon).", "r²SCAN+rVV10 single point of a slab in our DFT code, 3 runs (80 to 224 atoms): 47 to 501 s each on 16 vCPUs (AMD EPYC, Intel Xeon)."]}